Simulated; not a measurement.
{"formula": "ZrCo6Si4", "space_group": "P-6m2", "property": "orbital make-up of the electronic states", "method": {"name": "r²SCAN, with Löwdin's projections of the states", "program": "our DFT code", "known_error": "In our tests on 61 crystals, our DFT code and VASP agreed within 0.05 eV on a centre and 1 point on a share nine times in ten, but another choice of orbitals often changes a share by 10 to 60% of itself, and typically moves a centre by 0.1 eV, or by 0.3 for an early metal's d and 0.7 for a metal's p."}, "notes": ["Our DFT code projects the states on free atoms' orbitals, made orthogonal by Löwdin's method, and our own script averages over energy, so counts and shares are approximate.", "A shell's centre is the mean energy of the middle 80% of its filled states, over all its element's atoms, and its marks are the means around their 10% and 90% points. Its count includes its share of the bonds, so a formally empty shell has one too.", "Energies are from the Fermi level, and states are counted down to −12 eV, or −17 for Zr 4d and Si 3p. A shell may have gaps between its marks, so its centre is a mean and needn't be a level. Weight in a distant band can pull a mark far out, and the centre too.", "Densities of states are of both spins, and are converged to about 5%, except beside narrow peaks and in dips. Those at the Fermi level are averaged over about 0.1 eV, so beside a steep edge they take in its tail.", "The rest of the states lies in shells that aren't named, such as most elements' outer s, or in no orbital, as between the atoms. Most metals' empty p shells aren't projected on, so their neighbours' counts and shares take in part of that weight.", "The remaining notes are on the crystal's structure and ground state.", "r²SCAN can give a metal moments that are too large, or that the real one lacks, and can choose the wrong order."], "values": {"filled_shells": {"Zr 4d": {"electrons_per_atom": 3.1, "centre_eV": -2.89, "lower_mark_eV": -6.9, "upper_mark_eV": -0.8}, "Co 3d": {"electrons_per_atom": 8.0, "centre_eV": -2.09, "lower_mark_eV": -4.3, "upper_mark_eV": -0.7}, "Si 3p": {"electrons_per_atom": 3.0, "centre_eV": -4.45, "lower_mark_eV": -7.7, "upper_mark_eV": -1.8}}, "states_at_the_fermi_level_per_eV_per_atom": 0.44, "mean_states_per_eV_per_atom_in_ranges_from_the_fermi_level": {"−1.5 to 0 eV": 1.23, "−0.3 to 0 eV": 0.4, "0 to 0.3 eV": 0.61, "0 to 1.5 eV": 0.53}, "shares_at_the_fermi_level_percent": {"Co 3d": 73, "Si 3p": 12, "Zr 4d": 9, "the rest": 6}, "states_at_the_fermi_level_per_eV_per_atom_of_its_element": {"Zr 4d": 0.45, "Co 3d": 0.59, "Si 3p": 0.14}}, "structure": {"cell": {"a": 6.477, "c": 3.554}, "sites": [["Zr", "1a", 0, 0, 0], ["Co", "3j", 0.534, 0.466, 0], ["Co", "3k", 0.2034, 0.7966, 0.5], ["Si", "1c", "1/3", "2/3", 0], ["Si", "3k", 0.8022, 0.1978, 0.5]], "relaxed_in": "r²SCAN", "starting_structure": "a guess, made by putting other elements into another crystal's structure, and relaxing or resizing it with learned potentials"}, "ground_state": {"method": "r²SCAN", "program": "our DFT code", "energy_above_hull_meV_per_atom": 0, "magnetic_order": "antiferromagnetic"}, "notes_on_the_results": {"notes": ["Within 1.5 eV of the Fermi level the density of states, per eV and atom and averaged over about 0.1 eV, is highest (2.03) at −1.30 eV. Within 1.5 eV of the Fermi level it is lowest (0.35) at the upper end of that range."]}, "run_times": {"this_property": ["Our DFT code, r²SCAN single point with density of states (22 atoms, 245 k-points, 1,440-point k-mesh for the density of states, spin-polarised): 89 s on 16 vCPUs (AMD EPYC)."]}}